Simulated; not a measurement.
{"reaction": "MoI4 + CH3 → MoI3 + CH3I", "what": "Abstraction in the gas: CH3 takes I from Mo.", "about": "One reaction of two uncharged molecules in the gas. The first is a precursor for atomic layer or chemical vapour deposition, a fragment of one or the product of its earlier exchanges, and the other a co-reactant, etchant, by-product or radical that it may meet. Such reactions run where doses overlap, and are only analogues of those on a surface. The reaction was listed by rule, so the same pair may react faster in another way, and its molecules may never have been made. Each is taken as a monomer, though some, such as BH3 and many of Al's, dimerise. Formulas show which atoms are joined, and no multiple bonds.", "method": {"program": "PySCF 2.15.1, in Gaussian basis sets with density fitting. Elements beyond Kr have scalar-relativistic core potentials, and lighter ones no relativity.", "search": "The learned potential OrbMol-v2 searched each molecule's shapes, conformers and spins. It sought the path from random guesses with the bonds half made, and by drawing the free molecules together, and followed each saddle down on both sides. Isomers of one complex are taken to interconvert freely.", "structures": "The lowest few forms of each molecule and the lowest path's saddles were relaxed in ωB97X-D3(BJ), in def2-TZVP with def2-SVP on C and H. So were that path's intermediates, and the reactants' complex and the deepest one where the potential binds them by over 34 kJ/mol, in one whole spin. That functional also gave the harmonic vibrations (by finite differences), the dipoles, the Mayer bond orders and the Hirshfeld charges, whose free atoms are spherical, spin-restricted Hartree–Fock ones.", "energies": "Single points on those structures in def2-TZVPD, with no counterpoise correction. ωB97M-V is the main method, and each molecule has the spin that is lowest in it. Open shells are unrestricted, and so is a singlet saddle, pair's complex or molecule with a partly filled d shell, where ωB97X-D3(BJ) finds that lower. Those states were tested for stability only in that functional, from which the others start. The d⁰ molecules of Cr, Ru and Os were tested too, unless a doubt says otherwise, but are taken as open shells only where all four functionals prefer that by 8 kJ/mol or more, since exact exchange favours it. Other singlet molecules are restricted and untested. r²SCAN has no exact exchange, and usually puts barriers too low. Spin–orbit coupling is left out, but for the levels of free O, OH and halogen atoms, which are from separate first-order PBE0 runs in our DFT code.", "CCSD(T)": "On restricted Hartree–Fock orbitals with a frozen core, in def2-TZVPP, plus MP2's change on going to def2-QZVPP. It isn't extrapolated to a complete basis. Transition metals' outer s and p shells, and the d shells of Ga to Br and In to I, are correlated in these valence bases with no counterpoise correction, which overbinds their saddles and complexes (by up to 26 kJ/mol, or 39%, in a few tests in MP2).", "thermal_terms": "Ideal gases at 1 bar, of rigid rotors with unscaled harmonic vibrations, each in one conformer. The entropy of modes under about 100 cm⁻¹ is damped by Grimme's formula. All the methods share these terms."}, "known_errors": ["Against measurements on small molecules, ωB97M-V missed three of our five marks. Its reaction enthalpies are off by 7 kJ/mol on average (8%) in 27 cases with no transition metal, which passed, and by 20 (24%) in 14 with one, which missed. Its 16 rates of abstraction are off threefold on average, which passed. Its 12 other rates are off twentyfold, and their changes between like cases by 106%, which missed. The worst are its only two of transition metals: Ti(NMe2)4 with NH3 is ten million times too slow, for no known reason, and Fe(CO)4 with H2, which changes spin, 20,000 times too fast. Its 20 activation energies are off by 7 kJ/mol (42%), which missed. In that order CCSD(T), which lacks that Ti case, is off by 6%, 16%, elevenfold, eightfold and 21%. Four more cases have no calculated rate. Nearly all the rates are of silanes and germanes, and none is of Mo, W, Ru, Rh or Ir, nor of an exchange between centres, a silylation, an addition to an oxo or a transfer of O.", "In 47 random cases with a rate, most of them small, a separate search from other random starts gave one over ten times higher in 1 (2%), by 300,000 times, and over ten times lower in 2.", "DFT refines only the potential's lowest saddle for a stage, unless that fails. "], "molecules": {"MoI4": {"spin": "triplet", "other_spins_over_it_kJ_mol": {"singlet, as one determinant that mixes spins (⟨S²⟩ is 1.01 in ωB97M-V), so the pure spin's gap can be twice this": {"ωB97M-V": 33.4, "PW6B95-D3(BJ)": 30.6, "PBE0-D3(BJ)": 33.5, "r²SCAN-D4": 39.8}}, "reacting_bonds": ["Mo–I 2.53 Å, order 1.28"], "charges_e": ["Mo +0.34"], "dipole_D": 0.0, "symmetry_number": 12}, "CH3": {"spin": "doublet", "dipole_D": 0.0, "symmetry_number": 6}, "MoI3": {"spin": "quartet", "charges_e": ["Mo +0.35"], "dipole_D": 0.0, "symmetry_number": 6}, "CH3I": {"spin": "singlet", "reacting_bonds": ["C–I 2.12 Å, order 1.05"], "charges_e": ["C -0.12"], "dipole_D": 1.64, "symmetry_number": 3}}, "reaction_enthalpy_at_298_K_kJ_mol": {"ωB97M-V": -37.9, "PW6B95-D3(BJ)": -7.2, "PBE0-D3(BJ)": -10.5, "r²SCAN-D4": 15.1, "CCSD(T)": -13.2, "range": "53.0 kJ/mol, 316% of their mean size", "signs": "differ"}, "of_which_zero_point_kJ_mol": 16.6, "reaction_entropy_at_298_K_J_mol_K": 23.5, "ωB97M-V_reaction_free_energy_at_1_bar_kJ_mol": {"100 °C": -47.1, "200 °C": -49.9, "300 °C": -52.5, "400 °C": -55.0}, "paths": [{"whole_spin": "quartet", "tries": 192, "path": "The lowest found, which DFT didn't confirm whole, so it has no rate. A lower one may exist.", "stages": [{"no_saddle_in_DFT": "The potential has one between the reactants' complex and the products' complex. DFT converged one from it, but its descents didn't reach those minima.", "electronic_energy_of_the_potentials_saddle_over_the_free_reactants_kJ_mol": {"ωB97M-V": 5.3, "PW6B95-D3(BJ)": 9.3, "PBE0-D3(BJ)": 9.9, "r²SCAN-D4": 26.7, "range": "21.4 kJ/mol, 167% of their mean size", "signs": "agree"}}], "lowest_complexes_found": [{"what": "an intermediate with both the old and the new bonds, off the path that was found", "enthalpy_over_the_free_reactants_at_298_K_kJ_mol": {"ωB97M-V": -75.3, "PW6B95-D3(BJ)": -49.1, "PBE0-D3(BJ)": -51.2, "r²SCAN-D4": -12.8, "range": "62.5 kJ/mol, 133% of their mean size", "signs": "agree"}, "entropy_at_298_K_J_mol_K": -118.3, "parting": ["Mo–I 2.66 Å, order 0.71"], "forming": ["C–I 2.12 Å, order 1.01"], "charge_on_the_first_reactants_atoms_e": -0.1, "spin_on_them": 2.99}]}], "run_times": ["search over shapes, conformers and spins, with the learned potential OrbMol-v2, 4 runs (4 to 5 atoms): 12 to 13 s each on 4 vCPUs (AMD EPYC, Intel Xeon).", "ωB97X-D3(BJ) relaxations and vibrations, and single points in four functionals, in PySCF, 2 runs (4 to 5 atoms): 1,484 to 7,653 s each on 16 vCPUs (AMD EPYC).", "ωB97X-D3(BJ) relaxations and vibrations, and single points in four functionals, in PySCF, 2 runs (4 to 5 atoms): 17 to 64 s each on 4 vCPUs (AMD EPYC).", "search for a reaction's path, with the learned potential OrbMol-v2, 2 runs (9 atoms): 128 to 216 s each on 16 vCPUs (AMD EPYC, Intel Xeon).", "ωB97X-D3(BJ) saddle search and vibrations, and single points in four functionals, in PySCF (9 atoms): 12,564 s on 8 vCPUs (AMD EPYC).", "ωB97X-D3(BJ) relaxation of a complex, its vibrations, and single points in four functionals, in PySCF (9 atoms): 2,186 s on 8 vCPUs (AMD EPYC).", "CCSD(T) in a triple-zeta basis, and MP2 in that and a quadruple-zeta one, in PySCF (5 atoms): 5,067 s on 32 vCPUs (AMD EPYC).", "CCSD(T) in a triple-zeta basis, and MP2 in that and a quadruple-zeta one, in PySCF, 2 runs (4 to 5 atoms): 11 to 54 s each on 4 vCPUs (AMD EPYC).", "CCSD(T) in a triple-zeta basis, and MP2 in that and a quadruple-zeta one, in PySCF (4 atoms): 3,621 s on 16 vCPUs (Intel Xeon)."]}